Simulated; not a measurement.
{"formula": "GdCl2F", "space_group": "C2/c", "property": "magnetic ground state among collinear orders", "method": {"name": "r²SCAN", "program": "dft", "known_error": "On compounds whose moments are Gd's in our tests, it told rightly whether a magnet has a net moment or is an antiferromagnet in 74 of 88, and gave a net moment to 14 of the 68 antiferromagnets. Its competing phases and elements may have used any of our builds. Put on one zero, their energies agreed within 0.13 meV per atom in nine of ten, but about one magnetic run in fifty ended in another state."}, "notes": ["The moments are spins alone, and a site's is that within a sphere whose radius is about 0.4 of its atom's shortest bond.", "The gap of a halide in r²SCAN is typically 25 to 35% too narrow, by our tests."], "caution": "Some of these results are doubtful; see the notes after them.", "values": {"magnetic_order": "antiferromagnetic", "kind_of_order_is_decided_in_this_method": false, "net_moment_μB_per_formula_unit": 0.0, "site_moments_μB": {"Gd": [6.84, -6.84]}, "list_of_orders": [{"order": "the ground state's order (spins opposed in all of the Gd–Gd pairs at 4.40 Å, half at 4.64 Å, none at 4.66 Å and half at 5.35 Å)", "energy_meV_per_magnetic_atom": -0.4}, {"order": "spins opposed in all of the Gd–Gd pairs at 4.40 Å, none at 4.64 Å, all at 4.66 Å and all at 5.35 Å", "energy_meV_per_magnetic_atom": -0.2}, {"order": "spins opposed in half of the Gd–Gd pairs at 4.40 Å, none at 4.64 Å, half at 4.66 Å and half at 5.35 Å", "energy_meV_per_magnetic_atom": -0.1}, {"order": "spins opposed in half of the Gd–Gd pairs at 4.40 Å, half at 4.64 Å, half at 4.66 Å and all at 5.35 Å", "energy_meV_per_magnetic_atom": -0.1}, {"order": "parallel spins", "energy_meV_per_magnetic_atom": 0}]}, "structure": {"cell": {"a": 8.954, "b": 5.867, "c": 6.897, "beta": 109.81}, "sites": [["Gd", "4e", 0, 0.2333, 0.25], ["Cl", "8f", 0.1898, 0.4728, 0.6062], ["F", "4a", 0, 0, 0]], "relaxed_in": "r²SCAN", "starting_structure": "a guess, made by putting other elements into another crystal's structure, and relaxing or resizing it with learned potentials"}, "ground_state": {"method": "r²SCAN", "program": "dft", "energy_above_hull_meV_per_atom": 0}, "notes_on_the_results": {"notes": ["By their coarse meshes of k-points, the list's energies can be several meV off.", "The lowest orders that were compared lie within 1 meV per magnetic atom of each other, so in this method the crystal would order only below about 10 K, if at all, unless other pairs of spins couple more strongly.", "The magnetic order is undecided, since the lowest states are too close to rank with confidence. One of them has a net moment of 7.0 μB per formula unit, and the values are for another. Spins are opposed in all of the Gd–Gd pairs at 4.40 Å and in half at 4.64 Å. The spins form (110) layers 2.2 to 2.6 Å apart, two up and two down. The pairs that F bridges at over 140° are Gd–F–Gd at 4.40 Å (180°), all opposed.", "This is the lowest state found from ten collinear starts. The list's distances and energies, per Gd, are from rougher runs with fewer k-points, on the structure relaxed from parallel spins. With the full k-points, and relaxed only where that promised a gain, this state lies 0.4 meV per Gd below parallel spins. Relaxing this order promised next to no gain, so its structure is the one to which the parallel start relaxed. The gap depends on the order: in r²SCAN and on the same k-points, another state, with a net moment of 7.0 μB per formula unit, has a gap that is 0.06 eV narrower. The list leaves out further states, from 0.0 up."]}}